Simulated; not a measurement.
{"formula": "AgAlSiSe4", "space_group": "I-4", "property": "surface energy and band edges", "of": {"face": "(1 0 1)", "terminations": ["Se, with Al at 0.58 Å beneath it as cut", "Ag, with Se at 0.74 Å beneath it as cut"]}, "method": {"name": "r²SCAN+rVV10 on a slab", "program": "dft"}, "notes": ["The cut breaks 5.9 Ag–Se (2.64 Å) and 3.0 Al–Se (2.41 Å) bonds per nm², for the two new faces together.", "The slab's two sides differ, so its energy and stress are their means, and any pair of numbers is in the order of the terminations.", "The slab is bare and stoichiometric. A learned potential (PET-OMat) chose its cut.", "The remaining notes are on the crystal's structure and ground state.", "r²SCAN+rVV10 puts Cu's and Ag's filled d levels too high, so such a compound's gap is typically 0.6 to 1.1 eV too narrow, and can close."], "caution": "Some of these results are doubtful; see the notes after them.", "values": {"mean_surface_energy_J_per_m2": null, "ionisation_energy_eV": null, "electron_affinity_eV": null}, "structure": {"cell": {"a": 5.766, "c": 10.184}, "sites": [["Ag", "2a", 0, 0, 0], ["Al", "2c", 0, 0.5, 0.25], ["Si", "2b", 0, 0, 0.5], ["Se", "8g", 0.2166, 0.2304, 0.6354]], "relaxed_in": "r²SCAN+rVV10", "starting_structure": "a guess, made by putting other elements into a structure that a learned potential had relaxed, and scaling its cell", "slab": {"atoms": 28, "thickness_A": 20.1, "surface_cell": {"a": 5.77, "b": 6.52, "gamma": 116.2}}}, "ground_state": {"method": "r²SCAN+rVV10", "program": "dft", "energy_above_hull_meV_per_atom": 0, "magnetic_order": "none"}, "notes_on_the_results": {"notes": ["As cut, the slab has an electric field inside, from a polar cut or from charge that passes between its sides, and it wasn't relaxed. Another termination of this face needn't have one. Such a field tilts a slab's levels, and makes its energy depend on its thickness. So its figures are unreliable, and none is given as a value."], "on_the_method": {"known_error": "None applies, since it gives no value."}}, "run_times": {"this_property": ["The learned potential PET-OMat, first guess at the structure, which DFT may not use (7 atoms): 10 s on 4 vCPUs (Intel Xeon).", "The learned potential PET-OMat, screening and relaxations of candidate slabs, 4 runs (at most 128 atoms): from 50 s (1 face) to 4.6 min (13 faces) on 16 vCPUs, summing to 7.9 min.", "r²SCAN+rVV10 single point, 24 runs: from 25 s (28 atoms, 16 k-points, cell with vacuum) to 9.3 min (84 atoms, 42 k-points, cell with vacuum) on 16 vCPUs (Intel Xeon), summing to 62 min.", "r²SCAN+rVV10 single point, 6 runs: from 17 s (7 atoms, 96 k-points) to 29 s (14 atoms, 48 k-points) on 4 vCPUs (Intel Xeon), summing to 2.2 min.", "r²SCAN+rVV10 relaxation in a fixed cell, 5 runs (cell with vacuum): from 73 s (42 atoms, 6 k-points, 6 steps) to 15 min (84 atoms, 20 k-points, 13 steps) on 16 vCPUs (Intel Xeon), summing to 28 min.", "r²SCAN+rVV10 single point with band energies, 2 runs (cell with vacuum): 2.5 min (56 atoms, 8 k-points, bands at 22 k-points) and 12 min (84 atoms, 42 k-points, bands at 17 k-points) on 16 vCPUs (Intel Xeon).", "r²SCAN+rVV10 single point with band energies (7 atoms, 4×4×4 k-mesh, bands at 1 k-point): 11 s on 4 vCPUs (Intel Xeon).", "HSE06 single point with band energies (7 atoms, 4×4×4 k-mesh, bands at 4 k-points): 26 s on 16 vCPUs (AMD EPYC).", "HSE06 single point, 2 runs (6 k-points, cell with vacuum): 4.7 min (42 atoms) and 12 min (56 atoms) on 16 vCPUs (Intel Xeon).", "Together these used 35 vCPU-hours.", "These runs were for 6 cuts of its faces together."]}}